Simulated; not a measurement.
{"reaction": "Ir(MeCp) + CH4 → IrH(MeCp)(CH3)", "what": "Oxidative addition in the gas: the metal inserts into the C–H bond of CH4.", "abbreviations": {"MeCp": "methylcyclopentadienyl, C6H7"}, "about": "One reaction of two uncharged molecules in the gas. The first is a precursor for atomic layer or chemical vapour deposition, a fragment of one or the product of its earlier exchanges, and the other a co-reactant, etchant, by-product or radical that it may meet. Such reactions run where doses overlap, and are only analogues of those on a surface. The reaction was listed by rule, so the same pair may react faster in another way, and its molecules may never have been made. Each is taken as a monomer, though some, such as BH3 and many of Al's, dimerise. Formulas show which atoms are joined, and no multiple bonds.", "method": {"program": "PySCF 2.15.1, in Gaussian basis sets with density fitting. Elements beyond Kr have scalar-relativistic core potentials, and lighter ones no relativity.", "search": "The learned potential OrbMol-v2 searched each molecule's shapes, conformers and spins. It sought the path from random guesses with the bonds half made, and by drawing the free molecules together, and followed each saddle down on both sides. Isomers of one complex are taken to interconvert freely.", "structures": "The lowest few forms of each molecule and the lowest path's saddles were relaxed in ωB97X-D3(BJ), in def2-TZVP with def2-SVP on C and H. So were that path's intermediates, and the reactants' complex and the deepest one where the potential binds them by over 34 kJ/mol, in one whole spin. That functional also gave the harmonic vibrations (by finite differences), the dipoles, the Mayer bond orders and the Hirshfeld charges, whose free atoms are spherical, spin-restricted Hartree–Fock ones.", "energies": "Single points on those structures in def2-TZVPD, with no counterpoise correction. ωB97M-V is the main method, and each molecule has the spin that is lowest in it. Open shells are unrestricted, and so is a singlet saddle, pair's complex or molecule with a partly filled d shell, where ωB97X-D3(BJ) finds that lower. Those states were tested for stability only in that functional, from which the others start. The d⁰ molecules of Cr, Ru and Os were tested too, unless a doubt says otherwise, but are taken as open shells only where all four functionals prefer that by 8 kJ/mol or more, since exact exchange favours it. Other singlet molecules are restricted and untested. r²SCAN has no exact exchange, and usually puts barriers too low. Spin–orbit coupling is left out, but for the levels of free O, OH and halogen atoms, which are from separate first-order PBE0 runs in our DFT code.", "CCSD(T)": "On restricted Hartree–Fock orbitals with a frozen core, in def2-TZVPP, plus MP2's change on going to def2-QZVPP. It isn't extrapolated to a complete basis. Transition metals' outer s and p shells, and the d shells of Ga to Br and In to I, are correlated in these valence bases with no counterpoise correction, which overbinds their saddles and complexes (by up to 26 kJ/mol, or 39%, in a few tests in MP2).", "thermal_terms": "Ideal gases at 1 bar, of rigid rotors with unscaled harmonic vibrations, each in one conformer. The entropy of modes under about 100 cm⁻¹ is damped by Grimme's formula. All the methods share these terms.", "rates": "Transition-state theory from the free reactants over each saddle, with Eckart's tunnelling. That is in series with their meeting, as hard spheres 5 Å across, and with the products' parting, by detailed balance with such a meeting (or for a single product, with its falling apart at kT/h). They're forward rates, in the limit of high pressure, with any complex in a steady state. An error of 10 kJ/mol changes one eightfold at 300 °C. The shared entropies' error can be tenfold too, and isn't in the spread."}, "known_errors": ["Against measurements on small molecules, ωB97M-V missed three of our five marks. Its reaction enthalpies are off by 7 kJ/mol on average (8%) in 27 cases with no transition metal, which passed, and by 20 (24%) in 14 with one, which missed. Its 16 rates of abstraction are off threefold on average, which passed. Its 12 other rates are off twentyfold, and their changes between like cases by 106%, which missed. The worst are its only two of transition metals: Ti(NMe2)4 with NH3 is ten million times too slow, for no known reason, and Fe(CO)4 with H2, which changes spin, 20,000 times too fast. Its 20 activation energies are off by 7 kJ/mol (42%), which missed. In that order CCSD(T), which lacks that Ti case, is off by 6%, 16%, elevenfold, eightfold and 21%. Four more cases have no calculated rate. Nearly all the rates are of silanes and germanes, and none is of Mo, W, Ru, Rh or Ir, nor of an exchange between centres, a silylation, an addition to an oxo or a transfer of O.", "In 47 random cases with a rate, most of them small, a separate search from other random starts gave one over ten times higher in 1 (2%), by 300,000 times, and over ten times lower in 2.", "DFT refines only the potential's lowest saddle for a stage, unless that fails. "], "molecules": {"Ir(MeCp)": {"spin": "triplet", "other_spins_over_it_kJ_mol": {"singlet": {"ωB97M-V": 32.2, "PW6B95-D3(BJ)": 19.5, "PBE0-D3(BJ)": 25.1, "r²SCAN-D4": 26.0}}, "charges_e": ["Ir +0.03"], "dipole_D": 0.5, "symmetry_number": 1}, "CH4": {"spin": "singlet", "reacting_bonds": ["C–H 1.10 Å, order 1.00"], "dipole_D": 0.0, "symmetry_number": 12}, "IrH(MeCp)(CH3)": {"spin": "singlet", "reacting_bonds": ["Ir–C 2.05 Å, order 0.97", "Ir–H 1.61 Å, order 0.94"], "charges_e": ["Ir +0.13"], "dipole_D": 3.27, "symmetry_number": 1}}, "the_parted_bond_in_the_product": "C–H 2.48 Å, order 0.03", "reaction_enthalpy_at_298_K_kJ_mol": {"ωB97M-V": -212.7, "PW6B95-D3(BJ)": -209.0, "PBE0-D3(BJ)": -216.0, "r²SCAN-D4": -218.4, "CCSD(T)": -233.1, "range": "24.1 kJ/mol, 11% of their mean size", "signs": "agree"}, "of_which_zero_point_kJ_mol": 1.9, "reaction_entropy_at_298_K_J_mol_K": -151.4, "ωB97M-V_reaction_free_energy_at_1_bar_kJ_mol": {"100 °C": -156.0, "200 °C": -140.9, "300 °C": -126.0, "400 °C": -111.3}, "paths": [{"whole_spin": "singlet", "tries": 184, "path": "The lowest that one search found. A lower one may exist.", "another_search": "Those tries were in two searches, of which the other gave a path that DFT didn't confirm whole.", "stages": [{"no_saddle_in_DFT": "On the potential the free reactants can fall together into an intermediate with both the old and the new bonds with no barrier. ωB97X-D3(BJ) single points at 26 places on that approach, from +28 to -27 kJ/mol over those molecules in their lowest spins, rise by 6 kJ/mol, so there may be a barrier of up to about that, but a search from their top found no saddle of this reaction."}, {"saddle_between": "an intermediate with both the old and the new bonds and the product, by descents in DFT", "imaginary_mode_cm-1": "185i", "enthalpy_over_the_free_reactants_at_298_K_kJ_mol": {"ωB97M-V": -47.6, "PW6B95-D3(BJ)": -44.4, "PBE0-D3(BJ)": -45.7, "r²SCAN-D4": -38.1, "CCSD(T)": -65.3, "range": "27.2 kJ/mol, 56% of their mean size", "signs": "agree"}, "of_which_zero_point_kJ_mol": -0.8, "entropy_at_298_K_J_mol_K": -146.1, "parting": ["C–H 1.21 Å, order 0.69"], "forming": ["Ir–C 2.13 Å, order 0.54", "Ir–H 1.79 Å, order 0.34"], "other_bonds_between_the_two": ["Ir–H 1.97 Å, order 0.20"], "charge_on_the_first_reactants_atoms_e": -0.12, "structure_Å": "Ir 0.00 0.00 0.00; C -2.59 1.42 -1.25; H -2.09 2.40 -1.24; H -3.29 1.41 -2.10; H -3.18 1.32 -0.32; C -1.60 0.30 -1.37; C -1.77 -1.04 -0.87; H -2.62 -1.42 -0.31; C -0.57 -1.72 -1.20; H -0.32 -2.74 -0.92; C 0.22 -0.90 -2.12; H 1.17 -1.19 -2.57; C -0.42 0.33 -2.24; H -0.09 1.19 -2.82; C 0.82 0.81 1.78; H 0.21 0.70 2.69; H 1.69 1.46 2.01; H 0.42 1.50 0.87; H 1.30 -0.19 1.47"}]}, {"whole_spin": "triplet", "tries": 264, "path": "The lowest found, which DFT didn't confirm whole, so it has no rate. A lower one may exist.", "stages": [{"no_saddle_in_DFT": "The potential has one between the reactants' complex and an intermediate with both the old and the new bonds. DFT converged one from it, but its descents didn't reach those minima.", "electronic_energy_of_the_potentials_saddle_over_the_free_reactants_kJ_mol": {"ωB97M-V": -1.9, "PW6B95-D3(BJ)": -0.8, "PBE0-D3(BJ)": 5.2, "r²SCAN-D4": 10.3, "range": "12.2 kJ/mol, of values near zero", "signs": "too near zero to tell"}}, {"saddle_between": "an intermediate with both the old and the new bonds and the product, by descents in DFT", "imaginary_mode_cm-1": "774i", "enthalpy_over_the_free_reactants_at_298_K_kJ_mol": {"ωB97M-V": -63.5, "PW6B95-D3(BJ)": -58.5, "PBE0-D3(BJ)": -71.9, "r²SCAN-D4": -76.2, "range": "17.7 kJ/mol, 26% of their mean size", "signs": "agree"}, "of_which_zero_point_kJ_mol": -3.8, "entropy_at_298_K_J_mol_K": -131.4, "parting": ["C–H 1.46 Å, order 0.39"], "forming": ["Ir–C 2.15 Å, order 0.65", "Ir–H 1.62 Å, order 0.61"], "charge_on_the_first_reactants_atoms_e": -0.02, "spin_on_them": 1.82, "structure_Å": "Ir 0.00 0.00 0.00; C -2.65 1.45 -1.48; H -3.30 1.20 -0.63; H -3.26 1.46 -2.40; H -2.26 2.47 -1.33; C -1.52 0.47 -1.61; C -0.24 0.73 -2.19; H 0.11 1.69 -2.56; C 0.51 -0.49 -2.19; H 1.53 -0.61 -2.55; C -0.31 -1.52 -1.62; H -0.04 -2.57 -1.52; C -1.56 -0.92 -1.26; H -2.42 -1.45 -0.85; C 1.10 1.00 1.56; H 1.54 0.14 0.47; H 1.17 0.38 2.46; H 0.28 1.74 1.68; H 2.03 1.58 1.45"}], "lowest_complexes_found": [{"what": "an intermediate with both the old and the new bonds", "enthalpy_over_the_free_reactants_at_298_K_kJ_mol": {"ωB97M-V": -74.9, "PW6B95-D3(BJ)": -71.2, "PBE0-D3(BJ)": -78.2, "r²SCAN-D4": -76.2, "range": "7.0 kJ/mol, 9% of their mean size", "signs": "agree"}, "entropy_at_298_K_J_mol_K": -133.7, "parting": ["C–H 1.14 Å, order 0.84"], "forming": ["Ir–C 2.33 Å, order 0.29", "Ir–H 1.99 Å, order 0.18"], "other_bonds_between_the_two": ["Ir–H 1.99 Å, order 0.17"], "charge_on_the_first_reactants_atoms_e": -0.1, "spin_on_them": 1.85}]}], "rates": {"whole_spin": "singlet", "°C": [100, 200, 300, 400], "log10_rate_constant_cm3_per_molecule_and_s": {"ωB97M-V": [-9.3, -9.3, -9.6, -10.0], "PW6B95-D3(BJ)": [-9.3, -9.4, -9.8, -10.2], "PBE0-D3(BJ)": [-9.3, -9.4, -9.7, -10.1], "r²SCAN-D4": [-9.4, -9.8, -10.3, -10.7], "CCSD(T)": [-9.2, -9.2, -9.2, -9.2], "range": [0.2, 0.6, 1.1, 1.5]}, "ωB97M-V_log10_chance_per_collision": [0.0, -0.1, -0.5, -0.9], "ωB97M-V_limited_at_300_°C_by": "a saddle", "ωB97M-V_tunnelling_factor_at_the_highest_saddle": [1.0, 1.0, 1.0, 1.0]}, "doubts": ["A single product has to lose its energy in collisions, so at a reactor's low pressure the rate can be far lower, or the product may fall apart in another way.", "An open 5d shell has strong spin–orbit coupling, which is left out, and can move these energies by tens of kJ/mol.", "Some of these results are doubtful; see the notes after them."], "notes_on_the_results": {"doubts": ["DFT didn't confirm the potential's lowest saddle for a stage of the singlet path, so the one given is from its next, which was up to 39 kJ/mol higher.", "A stage of the singlet path has no saddle in DFT, and its rate takes that stage to be no bottleneck.", "The rate is the singlet path's, which the reactants in their lowest spins can reach only by a change of spin. That crossing wasn't calculated, and can make it far slower.", "Its highest saddle lies below the free reactants in electronic energy, where transition-state theory overstates the rate."]}, "run_times": ["search over shapes, conformers and spins, with the learned potential OrbMol-v2, 3 runs (5 to 19 atoms): 9 to 100 s each on 4 vCPUs (AMD EPYC, Intel Xeon).", "ωB97X-D3(BJ) relaxations and vibrations, and single points in four functionals, in PySCF (14 atoms): 3,401 s on 8 vCPUs (AMD EPYC).", "ωB97X-D3(BJ) relaxations and vibrations, and single points in four functionals, in PySCF (5 atoms): 15 s on 4 vCPUs (AMD EPYC).", "ωB97X-D3(BJ) relaxations and vibrations, and single points in four functionals, in PySCF (19 atoms): 1,479 s on 16 vCPUs (AMD EPYC).", "search for a reaction's path, with the learned potential OrbMol-v2, 4 runs (19 atoms): 527 to 1,061 s each on 16 vCPUs (AMD EPYC).", "ωB97X-D3(BJ) saddle search and vibrations, and single points in four functionals, in PySCF, 5 runs (19 atoms): 1,616 to 7,844 s each on 8 vCPUs (AMD EPYC, Intel Xeon).", "CCSD(T) in a triple-zeta basis, and MP2 in that and a quadruple-zeta one, in PySCF, 4 runs (14 to 19 atoms): 3,642 to 14,783 s each on 32 vCPUs (AMD EPYC).", "ωB97X-D3(BJ) single points along a path, and a saddle search from its top, in PySCF (19 atoms): 3,985 s on 8 vCPUs (AMD EPYC).", "ωB97X-D3(BJ) relaxation of a complex, its vibrations, and single points in four functionals, in PySCF (19 atoms): 1,410 s on 8 vCPUs (AMD EPYC).", "CCSD(T) in a triple-zeta basis, and MP2 in that and a quadruple-zeta one, in PySCF (5 atoms): 7 s on 4 vCPUs (AMD EPYC)."]}